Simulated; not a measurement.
{"series": "Mn clusters on bare TiN(100)", "what_changes": "the number of atoms", "about": "These values are gathered from the members' own records, and the series may have further members that aren't given here. A pair of members is compared in the methods that have both. The methods disagree on it if two put it in opposite orders, each by more than any stated margin, and it's otherwise too close to tell if one is within that margin. Signs are counted likewise. A percentage is null where the mean size is within the margin. Agreement between methods doesn't show that they're right.", "quantities": [{"quantity": "binding of the last atom, against a lone adatom, in eV", "methods_and_checks": ["Slab DFT in our DFT code, on the lowest flat and heaped clusters that a search with learned potentials and DFT found. Each semilocal method relaxed those, and any hybrid's or VASP's values are single points. A positive binding is a gain. One that breaks or much stretches a bond of the slab counts as reacted, and is used only where no other was found, or where most clusters react. A cluster is heaped if an atom sits on top of others, or stands over 1.2 Å above one and clearly further from the slab, so an upright one counts. Any other is called flat, and can be tilted, puckered or even three-dimensional. Either may be a saddle. This method missed our own marks against measurements. In r²SCAN+rVV10, dimers' binding on metals had a median error of 47% (0.09 eV; always guessing the measured median gives 34%), too strong in 6 of 14, with the right sign in 10 of 11 changes over 0.1 eV. Lone atoms' binding, nearly all on metals, had a median error of 26% (0.53 eV; always guessing the measured median gives 15%), too strong in 21 of 26, with the right sign in 48 of 62 changes over 0.1 eV. Whether the flat cluster of six is the lower gave the observed wetting in 50 of 59 pairs, and wrongly said 'wets' in 9 and 'does not wet' in 0, while guessing that metals alone are wetted gets 50. No nitride, silica or passivated face was among these. The search can miss a form's lowest cluster, and the slab, its mesh or a sheet's cell can be too small. A search of twice the effort from another seed, on 25 random pairs whose surface mostly stays intact, ended over 0.1 eV lower for 8 of 129 structures and as much higher for 1 (by at most 1.2 eV, or 11% of that one's binding against free atoms). It found 6 forms that the first hadn't, and missed 3. With a denser mesh (and a metal one layer thicker) or a wider sheet, the binding per atom of 12 clusters of four against free atoms moved by at most 0.09 eV (2%). Heaped less flat moved by at most 0.11 eV (10% of its mean size), but for one case whose new search missed the lowest heap, by 2.0 eV."], "members": [{"member": "2 atoms", "r²SCAN+rVV10": 0.88, "RPBE": 0.94, "PBEsol": 1.27}, {"member": "3 atoms", "r²SCAN+rVV10": 0.93, "RPBE": 1.09, "PBEsol": 1.03}, {"member": "4 atoms", "r²SCAN+rVV10": 1.62, "RPBE": 1.4, "PBEsol": 2.42}, {"member": "5 atoms", "r²SCAN+rVV10": 1.29, "RPBE": 1.82, "PBEsol": 1.65}, {"member": "6 atoms", "r²SCAN+rVV10": 1.06, "RPBE": 0.92, "PBEsol": 1.36}], "agreement": {"margin": 0.05, "all methods": {"on_each_member's_sign": {"agree": 5, "disagree": 0}, "on_each_pair's_order": {"agree": 6, "disagree": 3, "too_close_to_tell": 1}}, "RPBE against r²SCAN+rVV10": {"on_each_member's_sign": {"agree": 5, "disagree": 0}, "on_each_pair's_order": {"agree": 6, "disagree": 2, "too_close_to_tell": 2}, "mean_difference": 0.078, "mean_absolute_difference_as_percent_of_the_mean_size": 19.2, "mean_absolute_difference_in_changes_between_members_as_percent_of_their_mean_size": 97.8}, "PBEsol against r²SCAN+rVV10": {"on_each_member's_sign": {"agree": 5, "disagree": 0}, "on_each_pair's_order": {"agree": 9, "disagree": 0, "too_close_to_tell": 1}, "mean_difference": 0.39, "mean_absolute_difference_as_percent_of_the_mean_size": 33.7, "mean_absolute_difference_in_changes_between_members_as_percent_of_their_mean_size": 81.0}}}, {"quantity": "heaped less flat, for the whole cluster (positive if flat is lower), in eV", "methods_and_checks": ["Slab DFT in our DFT code, on the lowest flat and heaped clusters that a search with learned potentials and DFT found. Each semilocal method relaxed those, and any hybrid's or VASP's values are single points. A positive binding is a gain. One that breaks or much stretches a bond of the slab counts as reacted, and is used only where no other was found, or where most clusters react. A cluster is heaped if an atom sits on top of others, or stands over 1.2 Å above one and clearly further from the slab, so an upright one counts. Any other is called flat, and can be tilted, puckered or even three-dimensional. Either may be a saddle. This method missed our own marks against measurements. In r²SCAN+rVV10, dimers' binding on metals had a median error of 47% (0.09 eV; always guessing the measured median gives 34%), too strong in 6 of 14, with the right sign in 10 of 11 changes over 0.1 eV. Lone atoms' binding, nearly all on metals, had a median error of 26% (0.53 eV; always guessing the measured median gives 15%), too strong in 21 of 26, with the right sign in 48 of 62 changes over 0.1 eV. Whether the flat cluster of six is the lower gave the observed wetting in 50 of 59 pairs, and wrongly said 'wets' in 9 and 'does not wet' in 0, while guessing that metals alone are wetted gets 50. No nitride, silica or passivated face was among these. The search can miss a form's lowest cluster, and the slab, its mesh or a sheet's cell can be too small. A search of twice the effort from another seed, on 25 random pairs whose surface mostly stays intact, ended over 0.1 eV lower for 8 of 129 structures and as much higher for 1 (by at most 1.2 eV, or 11% of that one's binding against free atoms). It found 6 forms that the first hadn't, and missed 3. With a denser mesh (and a metal one layer thicker) or a wider sheet, the binding per atom of 12 clusters of four against free atoms moved by at most 0.09 eV (2%). Heaped less flat moved by at most 0.11 eV (10% of its mean size), but for one case whose new search missed the lowest heap, by 2.0 eV."], "members": [{"member": "3 atoms", "r²SCAN+rVV10": 0.36, "RPBE": -0.17, "PBEsol": 0.15}, {"member": "4 atoms", "r²SCAN+rVV10": 0.57, "RPBE": 0.04}, {"member": "5 atoms", "r²SCAN+rVV10": -0.35, "RPBE": -0.82, "PBEsol": -0.5}, {"member": "6 atoms", "r²SCAN+rVV10": 0.14, "RPBE": -0.42, "PBEsol": -0.35}], "agreement": {"margin": 0.05, "all methods": {"on_each_member's_sign": {"agree": 1, "disagree": 2, "too_close_to_tell": 1}, "on_each_pair's_order": {"agree": 6, "disagree": 0}}, "RPBE against r²SCAN+rVV10": {"on_each_member's_sign": {"agree": 1, "disagree": 2, "too_close_to_tell": 1}, "on_each_pair's_order": {"agree": 6, "disagree": 0}, "mean_difference": -0.522, "mean_absolute_difference_as_percent_of_the_mean_size": 147.2, "mean_absolute_difference_in_changes_between_members_as_percent_of_their_mean_size": 9.1}, "PBEsol against r²SCAN+rVV10": {"on_each_member's_sign": {"agree": 2, "disagree": 1}, "on_each_pair's_order": {"agree": 3, "disagree": 0}, "mean_difference": -0.283, "mean_absolute_difference_as_percent_of_the_mean_size": 100.0, "mean_absolute_difference_in_changes_between_members_as_percent_of_their_mean_size": 47.9}}}]}